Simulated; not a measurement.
{"film": "amorphous In–Ga oxide (In:Ga = 3:1)", "defect": "one added O", "series": "Added O atoms in amorphous In–Ga oxide (In:Ga = 3:1), from site to site", "method": "Plane-wave PAW DFT in our DFT code, at the one k-point (¼, ¼, ¼) and at the film's own fixed lattice. r²SCAN found the structures, with the middle of a smooth cutoff at 330 eV in the searches and then at 540 eV. HSE06, DD-PBE0 and HISS are single points at those structures, at 510 eV. DD-PBE0 has 1/ε∞ = 0.255 of exact exchange, by the film's calculated ε∞, and HISS is a double range-separated hybrid. An even number of electrons was relaxed without spin, and then tested for a lower magnetic state in r²SCAN, but in the hybrids only at a peroxide's saddles with a narrow gap. \"HSE06, relaxed\" is no single point, but has each structure converged again in HSE06. At each charge DFT relaxed starting structures about the site. Where a first round of those gave a form of the wanted sort, with an even number of electrons, a learned potential proposed more. The lowest form of that sort was taken, which needn't be the lowest in the cell. Where hops were searched, it then settled, step by step, into any lower minimum that it reaches with its charge kept, either over less than 0.2 eV or, if that minimum is no hop away, by a way no higher than its lowest hop. The film wasn't annealed about it. At −2 the added O is an oxide ion like the rest, and is taken to be the one that is left over when all O are matched to the perfect film's sites by the least movement. At 0 two O are bonded, as a peroxide. The first starts lay within about 3.5 Å of the chosen O, and were followed wherever they relaxed to. The charge −1, which has one hole within 4.2 Å of the added O, was searched from their forms. A single hole counts as trapped if two atoms have at least 0.45 of its spin in r²SCAN, by Hirshfeld's moments. r²SCAN tends to spread a hole, and to distort the film too little about it. It may find none where a hybrid would, and the hybrids' single points may bind one too weakly. That, or a missed form, would make the correlation energy U too low. So a hole was also relaxed in HSE06 directly, with the metals pushed back from one O near the defect, and the spin set there. It began from r²SCAN's lowest minimum, or from the form with no hole, and r²SCAN's starts may include its result. In \"HSE06, relaxed\", levels and comparisons between sites take the lower of the two forms, unless that hole went over 4.2 Å away. Where it's over 0.1 eV the lower, those comparisons leave out the other methods' values that involve this charge, as a film's means always do. They leave out those values in every method where HSE06's hole didn't stay at the defect, and r²SCAN's lies over 0.2 eV above one that spread or went elsewhere. A hop moves the defect by over 1.5 Å, or changes which anions are bonded to each other. It keeps its charge all the way, and in r²SCAN has a barrier back of at least 0.15 eV. Ways on which the charge leaves for a band weren't aimed at, and don't count. An oxide ion often moves by pushing on the next, so any O within 3 Å of it may make that move. But where the spare's own place moves no more than 1.5 Å, it's called a rearrangement, and isn't ranked among the ion's hops. A peroxide's paths were searched without spin, so a lower one on which its two holes part would be missed. A hop's barrier is r²SCAN's highest saddle over the start, with no zero-point energy or correction for images. Where it has several, those within 0.1 eV of that one were tested too, and some lower ones, as where its prefactor is large. So was every saddle at which a peroxide's bond is over 1.6 Å long, or shared with a third O, as the hybrids raise those. Its rate adds the waiting time over any of them that lengthens the wait by a quarter or more in some method. An untested one may still be the slowest. A rate is along that one way, and counts no time in any minimum but the start. A hop's end may fall further. A single hop may be undone, so these aren't the activation energies of diffusion. Climbing-image nudged elastic bands (NEBs) ran towards the likeliest neighbouring minima. A saddle was sought at each hump, and any that converged was relaxed down both sides, until saddles, or NEBs with no hump, joined the two ends, or a few rounds had run. The lowest hops found are given, with each sort of end in turn. Rates are from harmonic transition-state theory with quantum modes and no thermal expansion, times Skodje and Truhlar's tunnelling factor for a parabolic barrier. A prefactor is one saddle's rate divided by exp(−barrier/kT), so it includes the zero-point energy, which the barrier leaves out. Every method's rate has r²SCAN's prefactor, in which any other mode within 15 cm⁻¹ of zero counts as 15. The modes are the whole cell's, at the lower cutoff. Structures and charges are r²SCAN's. A way that was still unjoined after a few rounds of NEBs was dropped, unless those put it under every joined hop, in which case more were run. In, Ga and Zn count as bonded to O, F or N within 2.65, 2.35 and 2.5 Å, and to Cl within 0.35 more. Two anions are bonded within 2.1 Å, or 2.3 with Cl. A metal's count of O leaves out an added O₂. Its bond to O is broken or made if it passes that length by 0.15 Å on both sides.", "film's_making": "The film is modelled by 8 cubic, periodic and stoichiometric cells of 180 atoms, with no surface and no hydrogen of their own. A learned potential cooled each from a melt, at 10 K/ps from 1,900 to 700 K, at no pressure. r²SCAN relaxed the cells to zero pressure, though a cube keeps a shear stress of about 1 GPa, and aged them: it put a vacancy (neutral, and +2) or a proton at each O, or a hydride beside each metal atom, relaxed, undid that and relaxed again, and kept any form that was over 0.04 eV lower with no O–O or metal–metal bond. A wider search can still find lower ones. A sputtered or ALD film isn't made so, and its structure may differ.", "known_errors": "At 14 sites of seven such defects in two compositions, r²SCAN's search was repeated with about twice the starts and paths. Two, of F and Cl in an O's place, found lower starts and hadn't ended. Of the others' 14 lowest barriers, eight stayed within 0.05 eV, and six fell, by 3 to 23%, so a lower hop is often missed. Converged again in cells four times as large, in r²SCAN at the lower cutoff, 13 barriers moved by 0.06 eV (root mean square; 4% of their mean), and one of them by about 20%. Another, which moves 26 atoms, didn't converge there. At the same structures, 94 r²SCAN barriers, none of them O₂'s, differed in VASP by 0.05 eV (root mean square; 4% of their mean), and the oxide ion's by 9%. Against the RPA at the same structures, 131 barriers of F, Cl, N₂ and the oxide ion differed by 8% in r²SCAN, 4% in HSE06, 5% in DD-PBE0 and 14% in HISS (root mean squares, over their mean of 1.3 eV). But 31 of a peroxide were on average 5% under the RPA's in r²SCAN, and 28% over it in HSE06, 33% in DD-PBE0 and 55% in HISS. These defects' prefactors weren't tested, and nor was the harmonic approximation.", "lab_check": "We know of no measured barrier or rate that is surely this defect's, so these values are unchecked.", "cell": {"atoms": "In54 Ga18 O108", "side_Å": 13.26, "film's_density_g/cm³": 6.51}, "site": "cell 7, site 149, an O that was chosen at random, apart from its cell's others", "charges": [{"charge": "−2", "start": {"it_is": "an oxide ion", "its_anions": [{"atom": "O", "its_metals_(and_how_many_O_each_has)": "In at 2.03 Å (5 O), In at 2.17 Å (7 O), In at 2.18 Å (5 O)", "Bader_charge_e": -1.27}]}, "other_charges'_lowest_forms,_with_electrons_at_the_conduction_edge": {"0": {"away_Å": 4.9, "over_this_start,_with_that_move_but_no_barrier_eV": {"r²SCAN": 1.09, "HSE06": 1.33, "DD-PBE0": 1.99, "HISS": 2.34, "HSE06, relaxed": 1.41}}, "−1": {"away_Å": 0.7, "over_this_start,_with_that_move_but_no_barrier_eV": {"r²SCAN": 0.71, "HSE06": 1.06, "DD-PBE0": 1.4, "HISS": 1.66, "HSE06, relaxed": 1.11}}}, "search": "22 relaxations at neighbouring places, 16 NEBs and 21 saddles, some of which may be the same", "hops": [{"hop": "the spare oxide ion moves on", "the_spare's_place_moves,_whichever_O_takes_it,_by_Å": 6.48, "saddles_on_the_way": 1, "film's_change": {"furthest_move": "O by 2.21 Å", "move_over_0.5_Å": "6 O and 1 Ga", "bonds_broken": "9 In–O and 1 Ga–O", "bonds_made": "6 In–O and 2 Ga–O"}, "saddle": {"its_unstable_mode_moves_most": "O", "moving_O's_metals": "In at 2.08 Å (6 O), In at 2.19 Å (6 O), In at 2.34 Å (6 O)", "atoms_within_3.5_Å_of_the_moving_O_xyz": "O 0.00 0.00 0.00; In 1.69 -0.35 -1.17; In 0.98 1.09 1.63; In -1.68 -0.84 -1.40; Ga -2.07 -0.21 1.62; O -1.06 1.16 2.29; O -1.15 -2.53 0.15; O -2.82 0.09 -0.01; In 0.38 -2.25 1.67; O 1.91 -2.10 0.19; O 2.78 0.68 0.40; O -0.05 -1.88 -2.33; O -1.06 2.91 -0.95; O 1.67 1.28 -2.53; O 1.63 -0.94 2.71", "imaginary_wavenumber_cm⁻¹": 56}, "end": {"it_is": "an oxide ion", "its_anions": [{"atom": "O", "its_metals_(and_how_many_O_each_has)": "Ga at 1.88 Å (5 O), In at 2.09 Å (6 O), In at 2.18 Å (7 O)", "Bader_charge_e": -1.3}]}, "end_over_the_start_eV": {"r²SCAN": 0.63, "HSE06": 0.76, "DD-PBE0": 0.76, "HISS": 0.96, "HSE06, relaxed": 0.77}, "barrier_eV": {"r²SCAN": 1.22, "HSE06": 1.3, "DD-PBE0": 1.31, "HISS": 1.41, "HSE06, relaxed": 1.31}, "barrier's_range_across_methods": {"eV": 0.2, "percent_of_their_mean": 15}, "zero-point_change_eV": -0.03, "rates": {"100 °C": {"prefactor_THz": 23.0, "log10_of_the_rate_per_second": {"r²SCAN": -3.1, "HSE06": -4.3, "DD-PBE0": -4.3, "HISS": -5.7, "HSE06, relaxed": -4.3}, "range_in_decades": 2.6}, "250 °C": {"prefactor_THz": 21.0, "log10_of_the_rate_per_second": {"r²SCAN": 1.6, "HSE06": 0.8, "DD-PBE0": 0.7, "HISS": -0.3, "HSE06, relaxed": 0.7}, "range_in_decades": 1.9}, "400 °C": {"prefactor_THz": 20.0, "log10_of_the_rate_per_second": {"r²SCAN": 4.2, "HSE06": 3.5, "DD-PBE0": 3.5, "HISS": 2.7, "HSE06, relaxed": 3.5}, "range_in_decades": 1.5}}}, {"hop": "the spare oxide ion moves on", "the_spare's_place_moves,_whichever_O_takes_it,_by_Å": 5.79, "saddles_on_the_way": 1, "film's_change": {"furthest_move": "O by 1.82 Å", "move_over_0.5_Å": "5 O and 2 In", "bonds_broken": "5 In–O", "bonds_made": "3 In–O and 2 Ga–O"}, "saddle": {"its_unstable_mode_moves_most": "In", "moving_O's_metals": "In at 2.08 Å (5 O), In at 2.09 Å (4 O), In at 2.30 Å (5 O)", "atoms_within_3.5_Å_of_the_moving_O_xyz": "O 0.00 0.00 0.00; In 1.60 -0.45 -1.25; In 0.99 1.17 1.41; In 0.16 -1.76 1.46; O -1.10 -0.42 2.45; O 2.69 0.57 0.28; O 1.73 -2.18 0.13; In -2.11 -1.01 -1.65; O -1.49 -2.55 0.33; O -3.02 -0.20 -0.06; O -0.38 -2.03 -2.25; Ga -2.52 -1.10 1.49; O -1.30 2.71 -1.02; O 1.40 1.10 -2.66; In -0.60 1.98 -2.82", "imaginary_wavenumber_cm⁻¹": 81}, "end": {"it_is": "an oxide ion", "its_anions": [{"atom": "O", "its_metals_(and_how_many_O_each_has)": "Ga at 1.95 Å (5 O), Ga at 2.08 Å (5 O), Ga at 2.10 Å (5 O), In at 2.16 Å (7 O)", "Bader_charge_e": -1.33}]}, "end_over_the_start_eV": {"r²SCAN": 0.66, "HSE06": 0.58, "DD-PBE0": 0.59, "HISS": 0.68, "HSE06, relaxed": 0.57}, "barrier_eV": {"r²SCAN": 1.26, "HSE06": 1.24, "DD-PBE0": 1.24, "HISS": 1.33, "HSE06, relaxed": 1.24}, "barrier's_range_across_methods": {"eV": 0.09, "percent_of_their_mean": 7}, "zero-point_change_eV": 0.02, "rates": {"100 °C": {"prefactor_THz": 7.1, "log10_of_the_rate_per_second": {"r²SCAN": -4.2, "HSE06": -3.8, "DD-PBE0": -4.0, "HISS": -5.1, "HSE06, relaxed": -3.9}, "range_in_decades": 1.2}, "250 °C": {"prefactor_THz": 8.0, "log10_of_the_rate_per_second": {"r²SCAN": 0.7, "HSE06": 1.0, "DD-PBE0": 0.9, "HISS": 0.1, "HSE06, relaxed": 1.0}, "range_in_decades": 0.9}, "400 °C": {"prefactor_THz": 8.4, "log10_of_the_rate_per_second": {"r²SCAN": 3.5, "HSE06": 3.7, "DD-PBE0": 3.6, "HISS": 3.0, "HSE06, relaxed": 3.6}, "range_in_decades": 0.7}}}], "barriers_of_the_other_hops_that_were_found,_in_r²SCAN_at_the_lower_cutoff_eV": [1.66], "notes": ["In r²SCAN, HSE06 and relaxed HSE06, another charge's lowest form lies under the top of every hop that was found, so it may sooner change its charge. Doing so in place may take more."]}, {"charge": "0", "start": {"it_is": "a peroxide ion", "bonds": ["O–O at 1.488 Å"], "its_anions": [{"atom": "O", "its_metals_(and_how_many_O_each_has)": "Ga at 1.96 Å (5 O), In at 2.20 Å (5 O)", "Bader_charge_e": -0.7}, {"atom": "O", "its_metals_(and_how_many_O_each_has)": "Ga at 1.88 Å (4 O), In at 2.56 Å (7 O)", "Bader_charge_e": -0.72}]}, "other_charges'_lowest_forms,_with_electrons_at_the_conduction_edge": {"−1": {"away_Å": 4.5, "over_this_start,_with_that_move_but_no_barrier_eV": {"r²SCAN": -0.38, "HSE06": -0.27, "DD-PBE0": -0.59, "HISS": -0.68, "HSE06, relaxed": -0.3}}, "−2": {"away_Å": 4.9, "over_this_start,_with_that_move_but_no_barrier_eV": {"r²SCAN": -1.09, "HSE06": -1.33, "DD-PBE0": -1.99, "HISS": -2.34, "HSE06, relaxed": -1.41}}}, "search": "36 relaxations at neighbouring places, 16 NEBs and 20 saddles, some of which may be the same", "hops": [{"hop": "the O–O bond passes to another pair of O", "saddles_on_the_way": 1, "film's_change": {"furthest_move": "O by 2.12 Å", "move_over_0.5_Å": "3 O", "bonds_broken": "1 In–O and 1 Ga–O", "bonds_made": "2 In–O and 1 Ga–O"}, "saddle": {"its_unstable_mode_moves_most": "O", "bonds": ["O–O at 1.904 Å", "O–O at 1.917 Å"], "its_anions": [{"atom": "O", "its_metals_(and_how_many_O_each_has)": "Ga at 2.06 Å (6 O), Ga at 2.27 Å (5 O), In at 2.50 Å (7 O)", "Bader_charge_e": -0.7}, {"atom": "O", "its_metals_(and_how_many_O_each_has)": "In at 2.11 Å (5 O), In at 2.19 Å (6 O), In at 2.23 Å (7 O)", "Bader_charge_e": -1.02}, {"atom": "O", "its_metals_(and_how_many_O_each_has)": "Ga at 1.88 Å (5 O), In at 2.22 Å (6 O), Ga at 2.35 Å (6 O)", "Bader_charge_e": -1.05}], "moving_O's_metals": "Ga at 2.06 Å (6 O), Ga at 2.27 Å (5 O), In at 2.50 Å (7 O)", "atoms_within_3.5_Å_of_the_moving_O_xyz": "O 0.00 0.00 0.00; O -0.29 1.83 0.43; O 0.09 -1.91 -0.04; Ga -0.39 -0.61 -1.93; Ga -0.34 -1.43 1.73; In -2.30 0.88 0.39; O -2.27 -0.69 -1.21; In 1.17 1.33 1.99; O 1.50 -0.05 -2.32; O -1.99 -0.55 1.96; O 1.06 -0.67 2.74; In 1.93 -2.22 -1.25; O 2.87 1.46 0.51; In 2.81 1.37 -1.53", "imaginary_wavenumber_cm⁻¹": 272}, "end": {"it_is": "a peroxide ion", "bonds": ["O–O at 1.491 Å"], "its_anions": [{"atom": "O", "its_metals_(and_how_many_O_each_has)": "In at 2.14 Å (6 O)", "Bader_charge_e": -0.7}, {"atom": "O", "its_metals_(and_how_many_O_each_has)": "In at 2.10 Å (5 O), In at 2.16 Å (6 O)", "Bader_charge_e": -0.72}]}, "end_over_the_start_eV": {"r²SCAN": 0.34, "HSE06": 0.27, "DD-PBE0": 0.27, "HISS": 0.22, "HSE06, relaxed": 0.26}, "barrier_eV": {"r²SCAN": 0.93, "HSE06": 1.32, "DD-PBE0": 1.35, "HISS": 1.69, "HSE06, relaxed": 1.32}, "barrier's_range_across_methods": {"eV": 0.76, "percent_of_their_mean": 58}, "zero-point_change_eV": -0.07, "rates": {"100 °C": {"prefactor_THz": 53.0, "log10_of_the_rate_per_second": {"r²SCAN": 1.2, "HSE06": -4.1, "DD-PBE0": -4.5, "HISS": -9.0, "HSE06, relaxed": -4.0}, "range_in_decades": 10.3}, "250 °C": {"prefactor_THz": 39.0, "log10_of_the_rate_per_second": {"r²SCAN": 4.7, "HSE06": 0.9, "DD-PBE0": 0.6, "HISS": -2.6, "HSE06, relaxed": 0.9}, "range_in_decades": 7.3}, "400 °C": {"prefactor_THz": 35.0, "log10_of_the_rate_per_second": {"r²SCAN": 6.6, "HSE06": 3.6, "DD-PBE0": 3.4, "HISS": 0.9, "HSE06, relaxed": 3.7}, "range_in_decades": 5.7}}}], "barriers_of_the_other_hops_that_were_found,_in_r²SCAN_at_the_lower_cutoff_eV": [1.03, 1.19, 1.29, 1.34, 1.67, 1.67, 2.34], "notes": ["r²SCAN's search also met a minimum 0.49 eV under the start, with the defect 3.2 Å away and 4 of the atoms moved by over 0.5 Å.", "In r²SCAN, HSE06, DD-PBE0, HISS and relaxed HSE06, another charge's lowest form lies under the top of every hop that was found, so it may sooner change its charge in a film that has free electrons. Doing so in place may take more."]}], "note_on_the_runs": "A run of rough relaxations has up to four, with the time of all and the steps of the longest.", "run_times": ["rough r²SCAN relaxations of a search, in our DFT code, 15 runs (181 atoms): 224 to 1,532 s each on 4 vCPUs (AMD EPYC, Intel Xeon).", "rough r²SCAN bands, with their saddles and descents, in our DFT code, 32 runs (181 atoms): 457 to 8,823 s each on 4 vCPUs (AMD EPYC, Intel Xeon).", "r²SCAN saddle search and single point, in our DFT code, 3 runs (181 atoms): 576 to 740 s each on 8 vCPUs (Intel Xeon).", "single points in HSE06, DD-PBE0, HISS, with the search for lower states, in our DFT code, 6 runs (181 atoms): 39 to 47 s each on one H100.", "HSE06 saddle search and single point, in our DFT code, 3 runs (181 atoms): 33 to 37 s each on one H100.", "r²SCAN relaxation and single point, in our DFT code, 3 runs (181 atoms): 552 to 662 s each on 8 vCPUs (Intel Xeon).", "HSE06 relaxation and single point, in our DFT code, 3 runs (181 atoms): 23 to 27 s each on one H100.", "the whole cell's rough r²SCAN force constants, by finite differences, in our DFT code, 5 runs (181 atoms): 194 to 258 s each on one H100."]}